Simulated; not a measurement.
{"material": "R-3 ZnPtF₆(01-12) on Cmcm MgTi₂O₅(110)", "family": "junctions of semiconductors and insulators", "design": {"substrate": "MgTi2O5", "film": "ZnPtF6", "fit": 1}, "method": "One abrupt interface between two stoichiometric slabs in vacuum, at 0 K, with the film strained to the substrate. Indices are on the axes of each space group's standard setting. Each crystal was relaxed beforehand in r²SCAN+rVV10 in VASP. The learned potential PET-MAD ranked its faces and endings, and with D3 chose the arrangement, and but for magnetic metals and some other magnets set the film's thinning and inner displacements and each slab's far face, which DFT holds as they are. r²SCAN+rVV10 in our DFT code (PAW, 480 eV, dipole correction) relaxed up to 6 Å on each side of the interface, and the same atoms of each slab alone, for up to three pairs of endings. The values are those of the pair with the highest work of separation less the cost of its two cuts, which is the potential's less what the bare slabs gain in DFT. Band edges are those of the unstrained bulk crystals in HSE06, plus any spin–orbit shift from r²SCAN in VASP, lined up by the atoms' potentials in each slab's middle, and followed to the interface along any field there.", "check_against_measurements": {"summary": "The valence offsets were compared with published measurements on 103 pairs, whatever face was measured, and the conduction offsets on 40, many of them derived from measured gaps. They were 0.91 and 0.93 eV off (root mean square). Half of the valence offsets were within 0.38 eV, but 19 missed by over 1 eV, and the worst by 3.9 eV. Sorted afterwards, those with a face that is said to be made neutral by a partly filled plane, or with a warning of a field, did no better than predicting no change, and those with a gap of over 6 eV were about 1.2 eV off. The work and the dipole are unchecked. About a fifth of the library was added after this comparison: most of its magnets, ordered alloys and semimetals, every crystal of over 24 atoms, and those with Pr, Nd or a noble gas.", "properties": {"valence offset": {"bar": "missed, with a mean error in a change of 0.92 eV, against a bar of 0.35 and 1.76 for predicting no change", "least_change_taken_as_resolved": "0.95 eV"}, "conduction offset": {"bar": "missed, with a mean error in a change of 0.70 eV, against a bar of 0.35 and 1.42 for predicting no change", "least_change_taken_as_resolved": "0.95 eV"}}}, "known_limit": "Our DFT code often warns that a k-mesh, which is shifted off Γ, lacks the crystal's symmetry. For 107 bulk crystals with that warning, the HSE06 gaps were within 0.1 eV of VASP's. Its effect on the slabs is untested.", "warnings": ["Nothing tests how far the two crystals would react in time, or whether this interface could be grown. Other faces, endings or oxygen contents can give very different values."], "caution": "Some of these results are doubtful; see the notes after them.", "substrate": {"formula": "MgTi2O5", "space_group": "Cmcm", "lattice_lengths_A": [3.732, 9.705, 9.969], "face": "(110)", "cells_in_the_ending": 1, "outer_planes_before_relaxing": "O₂, MgTi₂O at 0.5 Å, O₂ at 0.9 Å, O₂ at 1.3 Å", "on_the_relaxed_bare_face": "each element's outermost atom lies at a depth of 0.0 Å for O, 0.4 Å for Mg and 0.7 Å for Ti", "hse06_gap_eV": 4.45, "r2scan_rvv10_gap_without_spin_orbit_coupling_eV": 3.23, "spin_orbit_coupling_included": false, "bare_ionisation_energy_eV": 7.72, "bare_electron_affinity_eV": 3.27}, "film": {"formula": "ZnPtF6", "space_group": "R-3", "lattice_lengths_A": [4.885, 4.885, 13.763], "face": "(01-12)", "cells_in_the_ending": 1, "outer_planes_before_relaxing": "F, F₂ at 1.2 Å, ZnPt at 1.8 Å, F₂ at 2.4 Å (the cut goes through a plane of F₂, and leaves it partly filled, with F)", "on_the_relaxed_bare_face": "each element's outermost atom lies at a depth of 0.0 Å for F, 1.7 Å for Pt and 1.9 Å for Zn", "note": "The lattice lengths are the unstrained crystal's, and the bare levels the strained film's.", "hse06_gap_eV": 4.27, "r2scan_rvv10_gap_without_spin_orbit_coupling_eV": 2.73, "spin_orbit_coupling_included": true, "bare_ionisation_energy_eV": 10.19, "bare_electron_affinity_eV": 5.93}, "fit": "2 cells of ZnPtF₆(01-12) on 1 of MgTi₂O₅(110), with [01-1-1] along [1-10], in 51.8 Å² and 176 atoms; the film is strained by +2.0% and −3.5% in the plane and +0.7% along its normal", "values": {"valence_offset_eV": -0.11, "conduction_offset_eV": -0.29, "work_of_separation_J_per_m2": 0.87, "shortest_distance_across_A": 2.02, "interface_dipole_eV": 2.36, "alignment": "between types I and II, as the two valence edges are nearly level"}, "standard_errors": {}, "definitions": {"valence_offset_eV": "The film's valence edge less the substrate's.", "conduction_offset_eV": "The film's conduction edge less the substrate's.", "work_of_separation_J_per_m2": "The energy to part the interface into two relaxed slabs, with the film still strained.", "shortest_distance_across_A": "The shortest distance between an atom of the substrate and one of the film.", "interface_dipole_eV": "How far joining raises the film's levels against the substrate's, from where a common vacuum level puts them."}, "search": ["the learned potential PET-MAD, with D3's dispersion, relaxed 32 placings, and has a work of separation of 0.91 J/m² for this one", "MgTi₂O₅ ends, before relaxing and in one cell of its face, in O₂, MgTi₂O at 0.5 Å, O₂ at 0.9 Å, O₂ at 1.3 Å", "ZnPtF₆ ends, before relaxing and in one cell of its face, in F, F₂ at 1.2 Å, ZnPt at 1.8 Å, F₂ at 2.4 Å (the cut goes through a plane of F₂, and leaves it partly filled, with F)"], "other_endings": [], "bonding": "shortest distance across 2.02 Å (Zn–O, the film's atom first); contacts within 1.17 times their covalent radii and 0.7 Å of both atoms' shortest: Zn–O 3.9 per nm² at 2.02 Å, F–Ti 3.9 per nm² at 2.08–2.38 Å, F–Mg 1.9 per nm² at 2.08 Å", "structure": {"cell_A": [[5.199, 0.0, 0.0], [0.0, 9.969, 0.0], [0.0, 0.0, 51.2]], "symbols": "O O O Mg Ti Ti O O O O Ti Ti Mg O O O O O O Mg Ti Ti O O O O Ti Ti Mg O O O O O O Mg Ti Ti O O O O Ti Ti Mg O O O O O O Mg Ti Ti O O O O Ti Ti Mg O O O O O O Mg Ti Ti O O O O Ti Ti Mg O O O O O O Mg Ti Ti O O O O Ti Ti Mg O O O F F F Zn Pt F F F F F F Zn Pt F F F F F F Zn Pt F F F F F F Zn Pt F F F F F F Zn Pt F F F F F F Zn Pt F F F F F F Zn Pt F F F F F F Zn Pt F F F F F F Zn Pt F F F F F F Zn Pt F F F", "substrate_atoms": 96, "positions_from_the_learned_potential_A": [[4.05, 9.41, 6.51], [4.04, 5.54, 6.51], [4.89, 2.49, 6.73], [4.97, 7.48, 6.91], [0.21, 4.3, 7.18], [0.21, 0.69, 7.18], [1.19, 8.85, 7.16], [1.19, 6.1, 7.16], [1.95, 1.11, 7.7], [1.95, 3.88, 7.7], [2.77, 5.63, 7.89], [2.77, 9.32, 7.89], [3.24, 2.49, 8.24], [3.5, 7.48, 8.28], [4.42, 0.7, 8.69], [4.42, 4.29, 8.69], [2.53, 9.38, 9.92], [2.53, 5.58, 9.92], [3.37, 2.49, 10.28], [3.56, 7.48, 10.31], [4.14, 4.32, 10.62], [4.14, 0.66, 10.62], [4.94, 8.84, 10.86], [4.94, 6.11, 10.86], [0.56, 1.13, 11.25], [0.56, 3.86, 11.26], [1.36, 5.65, 11.49], [1.36, 9.3, 11.49], [1.94, 2.49, 11.71], [2.13, 7.48, 11.78], [3.0, 0.62, 12.12], [3.0, 4.36, 12.12], [1.18, 9.35, 13.42], [1.18, 5.61, 13.42], [2.04, 2.49, 13.75], [2.24, 7.48, 13.82], [2.81, 4.32, 14.04], [2.81, 0.67, 14.04], [3.59, 8.84, 14.34], [3.59, 6.12, 14.34], [4.44, 1.13, 14.67], [4.44, 3.85, 14.67], [0.03, 5.65, 14.97], [0.03, 9.3, 14.97], [0.6, 2.49, 15.19], [0.79, 7.48, 15.27], [1.66, 0.62, 15.6], [1.66, 4.36, 15.6], [5.04, 9.35, 16.9], [5.04, 5.61, 16.9], [0.7, 2.49, 17.23], [0.9, 7.48, 17.31], [1.47, 4.32, 17.53], [1.47, 0.67, 17.53], [2.25, 8.84, 17.83], [2.25, 6.12, 17.83], [3.1, 1.13, 18.15], [3.1, 3.85, 18.15], [3.89, 5.65, 18.45], [3.89, 9.3, 18.45], [4.46, 2.49, 18.68], [4.65, 7.48, 18.75], [0.32, 0.62, 19.08], [0.32, 4.36, 19.08], [3.7, 9.35, 20.38], [3.7, 5.61, 20.38], [4.56, 2.49, 20.71], [4.76, 7.48, 20.79], [0.1, 4.3, 21.07], [0.13, 0.7, 21.04], [0.9, 8.86, 21.34], [0.92, 6.11, 21.28], [1.76, 1.15, 21.62], [1.75, 3.85, 21.65], [2.54, 5.64, 21.89], [2.55, 9.31, 21.92], [3.11, 2.51, 22.24], [3.3, 7.5, 22.21], [4.14, 0.65, 22.57], [4.17, 4.3, 22.58], [2.44, 9.38, 23.85], [2.35, 5.57, 23.78], [3.24, 2.55, 24.38], [3.55, 7.57, 24.26], [3.97, 4.41, 24.63], [4.06, 0.71, 24.53], [4.75, 8.95, 25.1], [4.86, 6.13, 24.4], [0.58, 1.14, 24.6], [0.39, 3.96, 25.29], [1.26, 5.79, 25.25], [1.36, 9.34, 25.38], [1.66, 2.45, 25.66], [1.94, 7.54, 25.52], [2.65, 0.56, 26.21], [2.81, 4.8, 26.13], [3.14, 3.26, 44.69], [2.44, 0.92, 43.54], [5.04, 1.65, 43.56], [0.83, 0.11, 42.79], [3.4, 2.52, 42.97], [1.74, 3.37, 42.41], [4.35, 4.13, 42.43], [3.68, 1.75, 41.16], [1.09, 0.86, 40.99], [0.42, 3.42, 39.87], [2.99, 4.19, 39.86], [3.93, 2.51, 39.3], [1.34, 0.03, 39.25], [4.89, 0.88, 38.68], [2.24, 1.64, 38.66], [1.58, 4.23, 37.49], [4.15, 3.29, 37.41], [3.5, 0.91, 36.24], [0.86, 1.68, 36.22], [1.8, 0.03, 35.64], [4.4, 2.52, 35.63], [2.75, 3.37, 35.05], [0.1, 4.13, 35.03], [4.64, 1.74, 33.86], [2.01, 0.8, 33.78], [1.36, 3.4, 32.62], [3.92, 4.18, 32.6], [4.86, 2.5, 32.09], [2.27, 0.03, 32.0], [0.6, 0.85, 31.43], [3.18, 1.65, 31.43], [2.52, 4.27, 30.2], [5.09, 3.32, 30.3], [4.39, 0.76, 29.15], [1.79, 1.59, 29.11], [2.77, 0.07, 28.21], [0.1, 2.39, 28.62], [3.6, 3.1, 27.98], [1.03, 3.94, 27.93], [0.29, 1.57, 26.9], [3.14, 8.25, 44.69], [2.44, 5.9, 43.54], [5.04, 6.63, 43.56], [0.83, 5.09, 42.79], [3.4, 7.51, 42.97], [1.74, 8.36, 42.41], [4.35, 9.12, 42.43], [3.68, 6.74, 41.16], [1.09, 5.85, 40.99], [0.42, 8.4, 39.87], [2.99, 9.18, 39.86], [3.93, 7.5, 39.3], [1.34, 5.02, 39.25], [4.89, 5.86, 38.68], [2.24, 6.62, 38.66], [1.58, 9.21, 37.49], [4.15, 8.27, 37.41], [3.5, 5.9, 36.24], [0.86, 6.67, 36.22], [1.8, 5.01, 35.64], [4.4, 7.5, 35.63], [2.75, 8.35, 35.05], [0.1, 9.12, 35.03], [4.64, 6.72, 33.86], [2.01, 5.78, 33.78], [1.36, 8.39, 32.62], [3.92, 9.16, 32.6], [4.87, 7.51, 32.03], [2.27, 5.02, 32.0], [0.61, 5.86, 31.41], [3.18, 6.64, 31.43], [2.51, 9.24, 30.19], [0.0, 8.32, 30.13], [4.36, 5.85, 29.13], [1.79, 6.53, 28.88], [2.8, 4.92, 28.21], [0.1, 7.39, 28.45], [3.62, 8.23, 27.9], [1.01, 8.97, 27.64], [0.08, 6.28, 26.86]], "relaxed_positions_A": [[4.05, 9.41, 6.51], [4.04, 5.54, 6.51], [4.89, 2.49, 6.73], [4.97, 7.48, 6.91], [0.21, 4.3, 7.18], [0.21, 0.69, 7.18], [1.19, 8.85, 7.16], [1.19, 6.1, 7.16], [1.95, 1.11, 7.7], [1.95, 3.88, 7.7], [2.77, 5.63, 7.89], [2.77, 9.32, 7.89], [3.24, 2.49, 8.24], [3.5, 7.48, 8.28], [4.42, 0.7, 8.69], [4.42, 4.29, 8.69], [2.53, 9.38, 9.92], [2.53, 5.58, 9.92], [3.37, 2.49, 10.28], [3.56, 7.48, 10.31], [4.14, 4.32, 10.62], [4.14, 0.66, 10.62], [4.94, 8.84, 10.86], [4.94, 6.11, 10.86], [0.56, 1.13, 11.25], [0.56, 3.86, 11.26], [1.36, 5.65, 11.49], [1.36, 9.3, 11.49], [1.94, 2.49, 11.71], [2.13, 7.48, 11.78], [3.0, 0.62, 12.12], [3.0, 4.36, 12.12], [1.18, 9.35, 13.42], [1.18, 5.61, 13.42], [2.04, 2.49, 13.75], [2.24, 7.48, 13.82], [2.81, 4.32, 14.04], [2.81, 0.67, 14.04], [3.59, 8.84, 14.34], [3.59, 6.12, 14.34], [4.44, 1.13, 14.67], [4.44, 3.85, 14.67], [0.03, 5.65, 14.97], [0.03, 9.3, 14.97], [0.6, 2.49, 15.19], [0.79, 7.48, 15.27], [1.66, 0.62, 15.6], [1.66, 4.36, 15.6], [5.04, 9.35, 16.9], [5.04, 5.61, 16.9], [0.7, 2.49, 17.23], [0.9, 7.48, 17.31], [1.47, 4.32, 17.53], [1.47, 0.67, 17.53], [2.25, 8.84, 17.83], [2.25, 6.12, 17.83], [3.1, 1.13, 18.15], [3.1, 3.85, 18.15], [3.89, 5.65, 18.45], [3.89, 9.3, 18.45], [4.46, 2.49, 18.68], [4.65, 7.48, 18.75], [0.32, 0.62, 19.08], [0.32, 4.36, 19.08], [3.7, 9.35, 20.38], [3.7, 5.61, 20.38], [4.56, 2.49, 20.71], [4.76, 7.48, 20.79], [0.11, 4.31, 21.04], [0.14, 0.7, 21.01], [0.9, 8.86, 21.35], [0.92, 6.11, 21.28], [1.76, 1.15, 21.62], [1.75, 3.85, 21.65], [2.54, 5.64, 21.89], [2.55, 9.31, 21.9], [3.12, 2.52, 22.23], [3.3, 7.5, 22.22], [4.15, 0.65, 22.57], [4.17, 4.3, 22.58], [2.44, 9.38, 23.85], [2.35, 5.58, 23.79], [3.24, 2.54, 24.37], [3.54, 7.58, 24.25], [3.98, 4.42, 24.6], [4.06, 0.72, 24.5], [4.75, 8.96, 25.09], [4.85, 6.14, 24.42], [0.58, 1.15, 24.6], [0.39, 3.96, 25.29], [1.27, 5.79, 25.25], [1.36, 9.35, 25.36], [1.66, 2.46, 25.65], [1.94, 7.55, 25.53], [2.64, 0.57, 26.22], [2.8, 4.79, 26.13], [3.15, 3.26, 44.7], [2.45, 0.92, 43.55], [5.05, 1.65, 43.57], [0.84, 0.11, 42.8], [3.41, 2.52, 42.99], [1.75, 3.37, 42.42], [4.36, 4.13, 42.44], [3.69, 1.75, 41.17], [1.1, 0.86, 41.0], [0.42, 3.42, 39.88], [3.0, 4.19, 39.87], [3.94, 2.51, 39.31], [1.35, 0.03, 39.26], [4.9, 0.88, 38.69], [2.25, 1.64, 38.67], [1.59, 4.23, 37.5], [4.16, 3.29, 37.42], [3.51, 0.91, 36.26], [0.87, 1.68, 36.24], [1.81, 0.03, 35.65], [4.41, 2.52, 35.64], [2.76, 3.37, 35.06], [0.11, 4.13, 35.04], [4.65, 1.74, 33.87], [2.02, 0.8, 33.79], [1.37, 3.4, 32.63], [3.93, 4.17, 32.61], [4.87, 2.5, 32.1], [2.28, 0.02, 32.01], [0.61, 0.84, 31.46], [3.18, 1.64, 31.44], [2.53, 4.28, 30.23], [5.1, 3.31, 30.32], [4.37, 0.76, 29.14], [1.78, 1.56, 29.11], [2.77, 0.06, 28.17], [0.09, 2.38, 28.64], [3.61, 3.1, 28.02], [1.02, 3.94, 27.96], [0.26, 1.58, 26.91], [3.15, 8.25, 44.7], [2.45, 5.9, 43.55], [5.05, 6.63, 43.57], [0.84, 5.09, 42.8], [3.41, 7.51, 42.99], [1.75, 8.36, 42.42], [4.36, 9.12, 42.44], [3.69, 6.74, 41.17], [1.1, 5.84, 41.0], [0.42, 8.4, 39.88], [3.0, 9.18, 39.87], [3.94, 7.5, 39.31], [1.35, 5.01, 39.26], [4.9, 5.86, 38.69], [2.25, 6.62, 38.67], [1.59, 9.21, 37.5], [4.16, 8.27, 37.42], [3.51, 5.9, 36.26], [0.87, 6.67, 36.24], [1.81, 5.01, 35.65], [4.41, 7.5, 35.64], [2.76, 8.35, 35.06], [0.11, 9.12, 35.04], [4.65, 6.72, 33.87], [2.02, 5.78, 33.79], [1.37, 8.39, 32.63], [3.93, 9.16, 32.61], [4.88, 7.51, 32.03], [2.28, 5.01, 32.01], [0.62, 5.85, 31.43], [3.19, 6.64, 31.44], [2.52, 9.25, 30.22], [-0.02, 8.31, 30.16], [4.34, 5.84, 29.14], [1.78, 6.52, 28.9], [2.8, 4.94, 28.15], [0.09, 7.38, 28.47], [3.62, 8.21, 27.92], [1.01, 8.96, 27.68], [0.08, 6.28, 26.88]], "largest_force_eV_per_A": 0.096}, "notes_on_the_results": {"warnings": ["ZnPtF₆'s bare levels, and so the dipole, are those of its partly filled plane, and may be far from a real surface's. So may the line-up, where the crystals hardly bond."]}, "run_times": ["structure search with the learned potential PET-MAD and D3 (176 atoms): 643 s on 16 vCPUs (AMD EPYC).", "r²SCAN+rVV10 potentials and edges of a bulk crystal in our DFT code, 2 runs (8 to 16 atoms): 7 to 15 s each on 16 vCPUs (AMD EPYC, Intel Xeon).", "HSE06 band edges of a bulk crystal in our DFT code, 2 runs (8 to 16 atoms): 16 to 21 s each on 16 vCPUs (Intel Xeon).", "r²SCAN+rVV10 relaxation of a slab in our DFT code, 3 runs (80 to 176 atoms): 61 to 1,638 s each on 16 vCPUs (AMD EPYC, Intel Xeon).", "r²SCAN+rVV10 single point of a slab in our DFT code, 3 runs (80 to 176 atoms): 28 to 238 s each on 16 vCPUs (AMD EPYC, Intel Xeon)."]}